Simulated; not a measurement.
{"formula": "Y11Si10", "space_group": "I4/mmm", "property": "orbital make-up of the electronic states", "method": {"name": "r²SCAN, with Löwdin's projections of the states", "program": "our DFT code", "known_error": "In our tests on 61 crystals, our DFT code and VASP agreed within 0.05 eV on a centre and 1 point on a share nine times in ten, but another choice of orbitals often changes a share by 10 to 60% of itself, and typically moves a centre by 0.1 eV, or by 0.3 for an early metal's d and 0.7 for a metal's p."}, "notes": ["Our DFT code projects the states on free atoms' orbitals, made orthogonal by Löwdin's method, and our own script averages over energy, so counts and shares are approximate.", "A shell's centre is the mean energy of the middle 80% of its filled states, over all its element's atoms, and its marks are the means around their 10% and 90% points. Its count includes its share of the bonds, so a formally empty shell has one too.", "Energies are from the Fermi level, and states are counted down to −17 eV. A shell may have gaps between its marks, so its centre is a mean and needn't be a level. Weight in a distant band can pull a mark far out, and the centre too.", "Densities of states are of both spins, and are converged to about 5%, except beside narrow peaks and in dips. Those at the Fermi level are averaged over about 0.1 eV, so beside a steep edge they take in its tail.", "The rest of the states lies in shells that aren't named, such as most elements' outer s, or in no orbital, as between the atoms. Most metals' empty p shells aren't projected on, so their neighbours' counts and shares take in part of that weight.", "The d shell of Y is wide enough to take in part of the neighbours' states, so its weight in the filled states and at the Fermi level can be too high."], "caution": "The crystal's structure or ground state is in some doubt; see the notes after the results.", "values": {"filled_shells": {"Y 4d": {"electrons_per_atom": 2.1, "centre_eV": -2.34, "lower_mark_eV": -6.8, "upper_mark_eV": -0.5}, "Si 3p": {"electrons_per_atom": 3.1, "centre_eV": -2.5, "lower_mark_eV": -5.2, "upper_mark_eV": -1.0}}, "states_at_the_fermi_level_per_eV_per_atom": 0.52, "mean_states_per_eV_per_atom_in_ranges_from_the_fermi_level": {"−1.5 to 0 eV": 0.49, "−0.3 to 0 eV": 0.41, "0 to 0.3 eV": 0.55, "0 to 1.5 eV": 0.59}, "shares_at_the_fermi_level_percent": {"Y 4d": 74, "Si 3p": 18, "the rest": 8}, "states_at_the_fermi_level_per_eV_per_atom_of_its_element": {"Y 4d": 0.74, "Si 3p": 0.19}}, "structure": {"cell": {"a": 10.708, "c": 16.614}, "sites": [["Y", "4e", 0, 0, 0.3406], ["Y", "8h", 0.1846, 0.1846, 0], ["Y", "16n", 0, 0.2535, 0.1902], ["Y", "16n", 0, 0.315, 0.3967], ["Si", "4d", 0, 0.5, 0.25], ["Si", "4e", 0, 0, 0.109], ["Si", "8h", 0.387, 0.387, 0], ["Si", "8i", 0.3792, 0, 0], ["Si", "16m", 0.211, 0.211, 0.3131]], "relaxed_in": "r²SCAN", "starting_structure": "a guess, made by putting other elements into another crystal's structure, and relaxing or resizing it with learned potentials"}, "ground_state": {"method": "r²SCAN", "program": "our DFT code", "energy_above_hull_meV_per_atom": 43, "magnetic_order": "ferromagnetic", "kind_of_order_is_decided_in_this_method": false}, "notes_on_the_results": {"notes": ["Within 1.5 eV of the Fermi level the density of states, per eV and atom and averaged over about 0.1 eV, is highest (1.03) at the lower end of that range. Within 1.5 eV of the Fermi level it is lowest (0.16) at −0.50 eV.", "The remaining notes are on the crystal's structure and ground state.", "The magnetic order is undecided, since no order with opposed spins was tried. DFT often gives a metal weak moments that the real one lacks, so this one's may not be real."]}, "run_times": {"this_property": ["Our DFT code, r²SCAN single point with density of states (42 atoms, 5×5×5 k-mesh, 8×8×8 k-mesh for the density of states, spin-polarised): 7.3 min on 16 vCPUs (AMD EPYC)."]}}